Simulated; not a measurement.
{"series": "Adsorption of the methylchlorosilanes on β-Si₃N₄(0001) with 6.0 F and 6.0 NH per nm², beyond DFT", "what_changes": "the number of Cl", "about": "These values are gathered from the members' own records, and the series may have further members that aren't given here. A pair of members is compared in the methods that have both. The methods disagree on it if two put it in opposite orders, each by more than any stated margin, and it's otherwise too close to tell if one is within that margin. Signs are counted likewise. A percentage is null where the mean size is within the margin. Agreement between methods doesn't show that they're right.", "quantities": [{"quantity": "adsorption energy, in eV", "methods_and_checks": ["Plane-wave PAW DFT, with one adsorbate in a periodic slab's cell. A learned potential proposed the poses, r²SCAN+rVV10 relaxed the best, and the other functionals took its lowest structure, which they relaxed again on metals and left as it was elsewhere, so another form may be lower in them. Each value is for the lowest structure found in which the adsorbate stays whole, counted from the clean slab and the free adsorbate, and is negative for binding. A member that reacted in every start, or in effect in its lowest structure, is missing. Reactions weren't searched for and no barrier was calculated, so a member with no remark on a lower product may be only metastable too. Members can also differ in their cell, as each one's coverage shows, and unlike surfaces in their slab's thickness and in how fully they're ended. The methods beyond DFT are single points on r²SCAN+rVV10's structures. The RPA takes the whole slab and PBEsol's orbitals, and rSE adds renormalised single excitations. A CCSD(T)-corrected value is RPA+rSE's on the slab, or failing that r²SCAN+rVV10's, plus CCSD(T)'s difference from it on a capped cluster."], "members": [{"member": "SiMe3Cl", "note": "0.7 per nm²; no bond to the surface; in r²SCAN+rVV10 its class is unchecked against measurements; in CCSD(T) its class is unchecked against measurements", "CCSD(T)-corrected": -0.39, "RPA+rSE": -0.42, "RPA": -0.32, "r²SCAN+rVV10": -0.46, "rev-vdW-DF2": -0.39, "RPBE-D3": -0.42, "HSE06-D3": -0.51, "ωB97M-V": -0.49}, {"member": "SiCl4", "note": "0.7 per nm²; no bond to the surface; in r²SCAN+rVV10 its class is unchecked against measurements; in CCSD(T) its class is unchecked against measurements", "CCSD(T)-corrected": -0.33, "RPA+rSE": -0.35, "RPA": -0.28, "r²SCAN+rVV10": -0.39, "rev-vdW-DF2": -0.32, "RPBE-D3": -0.35, "HSE06-D3": -0.46, "ωB97M-V": -0.42}], "agreement": {"margin": 0.05, "all methods": {"on_each_member's_sign": {"agree": 2, "disagree": 0}, "on_each_pair's_order": {"agree": 0, "disagree": 0, "too_close_to_tell": 1}}, "RPA+rSE against CCSD(T)-corrected": {"on_each_member's_sign": {"agree": 2, "disagree": 0}, "on_each_pair's_order": {"agree": 1, "disagree": 0}, "mean_difference": -0.025, "mean_absolute_difference_as_percent_of_the_mean_size": 6.9, "mean_absolute_difference_in_changes_between_members_as_percent_of_their_mean_size": 16.7}, "RPA against CCSD(T)-corrected": {"on_each_member's_sign": {"agree": 2, "disagree": 0}, "on_each_pair's_order": {"agree": 0, "disagree": 0, "too_close_to_tell": 1}, "mean_difference": 0.06, "mean_absolute_difference_as_percent_of_the_mean_size": 16.7, "mean_absolute_difference_in_changes_between_members_as_percent_of_their_mean_size": 33.3}, "r²SCAN+rVV10 against CCSD(T)-corrected": {"on_each_member's_sign": {"agree": 2, "disagree": 0}, "on_each_pair's_order": {"agree": 1, "disagree": 0}, "mean_difference": -0.065, "mean_absolute_difference_as_percent_of_the_mean_size": 18.1, "mean_absolute_difference_in_changes_between_members_as_percent_of_their_mean_size": 16.7}, "rev-vdW-DF2 against CCSD(T)-corrected": {"on_each_member's_sign": {"agree": 2, "disagree": 0}, "on_each_pair's_order": {"agree": 1, "disagree": 0}, "mean_difference": 0.005, "mean_absolute_difference_as_percent_of_the_mean_size": 1.4, "mean_absolute_difference_in_changes_between_members_as_percent_of_their_mean_size": 16.7}, "RPBE-D3 against CCSD(T)-corrected": {"on_each_member's_sign": {"agree": 2, "disagree": 0}, "on_each_pair's_order": {"agree": 1, "disagree": 0}, "mean_difference": -0.025, "mean_absolute_difference_as_percent_of_the_mean_size": 6.9, "mean_absolute_difference_in_changes_between_members_as_percent_of_their_mean_size": 16.7}, "HSE06-D3 against CCSD(T)-corrected": {"on_each_member's_sign": {"agree": 2, "disagree": 0}, "on_each_pair's_order": {"agree": 0, "disagree": 0, "too_close_to_tell": 1}, "mean_difference": -0.125, "mean_absolute_difference_as_percent_of_the_mean_size": 34.7, "mean_absolute_difference_in_changes_between_members_as_percent_of_their_mean_size": 16.7}, "ωB97M-V against CCSD(T)-corrected": {"on_each_member's_sign": {"agree": 2, "disagree": 0}, "on_each_pair's_order": {"agree": 1, "disagree": 0}, "mean_difference": -0.095, "mean_absolute_difference_as_percent_of_the_mean_size": 26.4, "mean_absolute_difference_in_changes_between_members_as_percent_of_their_mean_size": 16.7}}}]}